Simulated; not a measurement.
{"formula": "La2Rh5C3", "space_group": "P4/mbm", "property": "Bader charges", "method": {"name": "r²SCAN, with Bader's analysis of the density", "program": "our DFT code", "known_error": "In our tests on over 100 crystals, our DFT code's and VASP's mean charges of an element differed by 0.01 e in the median, and by about 0.3 e at most, in perchlorates, where our DFT code's match a calculation with all the electrons."}, "notes": ["Sites are numbered by element in the order of the structure's list, and are given only where an element's atoms differ by 0.05 e or more.", "A Bader charge is not an oxidation state: in a salt it's usually smaller, and in an alloy it also counts how the atoms share the space.", "Our own script averages the atoms' charges, and gives any maximum of the density on a bond between two like atoms of a non-metal or metalloid to those atoms.", "Electrons between the atoms, as in an electride, count as an atom's unless the density has a maximum there."], "values": {"mean_charges_e": {"La": 1.67, "Rh": -0.23, "C": -0.73}, "charges_of_unlike_sites_e": {"Rh1": -0.09, "Rh2": -0.27, "C1": -0.79, "C2": -0.7}, "mean_basin_volumes_Å3": {"La": 20.1, "Rh": 18.0, "C": 9.6}}, "structure": {"cell": {"a": 8.838, "c": 4.076}, "sites": [["La", "4g", 0.1625, 0.6625, 0], ["Rh", "2a", 0, 0, 0], ["Rh", "8j", 0.0757, 0.2158, 0.5], ["C", "2b", 0, 0, 0.5], ["C", "4h", 0.4465, 0.9465, 0.5]], "relaxed_in": "r²SCAN", "starting_structure": "a guess, made by putting other elements into another crystal's structure, and relaxing or resizing it with learned potentials"}, "ground_state": {"method": "r²SCAN", "program": "our DFT code", "energy_above_hull_meV_per_atom": 0, "magnetic_order": "none"}, "run_times": {"this_property": ["Our DFT code, r²SCAN single point with Bader charges (20 atoms, 256 k-points): 53 s on 16 vCPUs (Intel Xeon)."]}}